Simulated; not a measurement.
{"material": "Pnma YScO₃(100) on Cmc2₁ Rb₂S₃(100)", "family": "junctions of semiconductors and insulators", "design": {"substrate": "Rb2S3", "film": "YScO3", "fit": 1}, "method": "One abrupt interface between two stoichiometric slabs in vacuum, at 0 K, with the film strained to the substrate. Indices are on the axes of each space group's standard setting. Each crystal was relaxed beforehand in r²SCAN+rVV10 in VASP. The learned potential PET-MAD ranked its faces and endings, and with D3 chose the arrangement, and but for magnetic metals and some other magnets set the film's thinning and inner displacements and each slab's far face, which DFT holds as they are. r²SCAN+rVV10 in our DFT code (PAW, 480 eV, dipole correction) relaxed up to 6 Å on each side of the interface, and the same atoms of each slab alone, for up to three pairs of endings. The values are those of the pair with the highest work of separation less the cost of its two cuts, which is the potential's less what the bare slabs gain in DFT. Band edges are those of the unstrained bulk crystals in HSE06, plus any spin–orbit shift from r²SCAN in VASP, lined up by the atoms' potentials in each slab's middle, and followed to the interface along any field there.", "check_against_measurements": {"summary": "The valence offsets were compared with published measurements on 103 pairs, whatever face was measured, and the conduction offsets on 40, many of them derived from measured gaps. They were 0.91 and 0.93 eV off (root mean square). Half of the valence offsets were within 0.38 eV, but 19 missed by over 1 eV, and the worst by 3.9 eV. Sorted afterwards, those with a face that is said to be made neutral by a partly filled plane, or with a warning of a field, did no better than predicting no change, and those with a gap of over 6 eV were about 1.2 eV off. The work and the dipole are unchecked. About a fifth of the library was added after this comparison: most of its magnets, ordered alloys and semimetals, every crystal of over 24 atoms, and those with Pr, Nd or a noble gas.", "properties": {"valence offset": {"bar": "missed, with a mean error in a change of 0.92 eV, against a bar of 0.35 and 1.76 for predicting no change", "least_change_taken_as_resolved": "0.95 eV"}, "conduction offset": {"bar": "missed, with a mean error in a change of 0.70 eV, against a bar of 0.35 and 1.42 for predicting no change", "least_change_taken_as_resolved": "0.95 eV"}}}, "warnings": ["Nothing tests how far the two crystals would react in time, or whether this interface could be grown. Other faces, endings or oxygen contents can give very different values."], "caution": "Some of these results are doubtful; see the notes after them.", "substrate": {"formula": "Rb2S3", "space_group": "Cmc2_1", "lattice_lengths_A": [7.463, 10.368, 7.638], "face": "(100)", "cells_in_the_ending": 1, "outer_planes_before_relaxing": "S₂, Rb₄S₂ at 1.7 Å", "on_the_relaxed_bare_face": "each element's outermost atom lies at a depth of 0.0 Å for S and 1.3 Å for Rb", "hse06_gap_eV": 2.4, "r2scan_rvv10_gap_without_spin_orbit_coupling_eV": 1.59, "spin_orbit_coupling_included": true, "bare_ionisation_energy_eV": 5.28, "bare_electron_affinity_eV": 2.88}, "film": {"formula": "YScO3", "space_group": "Pnma", "lattice_lengths_A": [5.715, 7.888, 5.417], "face": "(100)", "cells_in_the_ending": 1, "outer_planes_before_relaxing": "O₂, YO at 0.8 Å, Sc₂ at 1.1 Å, YO at 1.4 Å", "on_the_relaxed_bare_face": "each element's outermost atom lies at a depth of 0.0 Å for O, 0.6 Å for Y and 0.9 Å for Sc", "note": "The lattice lengths are the unstrained crystal's, and the bare levels the strained film's.", "hse06_gap_eV": 6.3, "r2scan_rvv10_gap_without_spin_orbit_coupling_eV": 5.03, "spin_orbit_coupling_included": true, "bare_ionisation_energy_eV": 7.18, "bare_electron_affinity_eV": 0.87}, "fit": "2 cells of YScO₃(100) on 1 of Rb₂S₃(100), with [010] along [001], in 79.2 Å² and 190 atoms; the film is strained by −3.2% and −4.3% in the plane and +2.8% along its normal", "values": {"valence_offset_eV": -1.75, "conduction_offset_eV": 2.16, "work_of_separation_J_per_m2": 0.97, "shortest_distance_across_A": 2.7, "interface_dipole_eV": 0.15, "alignment": "straddling (type I), with the lower conduction edge in Rb₂S₃ and the higher valence edge in Rb₂S₃"}, "standard_errors": {}, "definitions": {"valence_offset_eV": "The film's valence edge less the substrate's.", "conduction_offset_eV": "The film's conduction edge less the substrate's.", "work_of_separation_J_per_m2": "The energy to part the interface into two relaxed slabs, with the film still strained.", "shortest_distance_across_A": "The shortest distance between an atom of the substrate and one of the film.", "interface_dipole_eV": "How far joining raises the film's levels against the substrate's, from where a common vacuum level puts them."}, "search": ["the learned potential PET-MAD, with D3's dispersion, relaxed 32 placings, and has a work of separation of 1.07 J/m² for this one", "Rb₂S₃ ends, before relaxing and in one cell of its face, in S₂, Rb₄S₂ at 1.7 Å", "YScO₃ ends, before relaxing and in one cell of its face, in O₂, YO at 0.8 Å, Sc₂ at 1.1 Å, YO at 1.4 Å"], "other_endings": [], "bonding": "shortest distance across 2.70 Å (O–Rb, the film's atom first); contacts within 1.17 times their covalent radii and 0.7 Å of both atoms' shortest: O–Rb 7.6 per nm² at 2.70–3.21 Å, Sc–S 2.5 per nm² at 2.74–2.98 Å, Y–S 2.5 per nm² at 2.83–2.87 Å, Sc–Rb 1.3 per nm² at 3.43 Å", "structure": {"cell_A": [[7.638, 0.0, 0.0], [0.0, 10.368, 0.0], [0.0, 0.0, 51.84]], "symbols": "S S Rb Rb Rb Rb S S S S S S Rb Rb Rb Rb S S S S S S Rb Rb Rb Rb S S S S S S Rb Rb Rb Rb S S S S S S Rb Rb Rb Rb S S S S O O Y O Sc Sc O Y O O O O Y O Sc Sc O Y O O O O Y O Sc Sc O Y O O O O Y O Sc Sc O Y O O O O Y O Sc Sc O Y O O O O Y O Sc Sc O Y O O O O Y O Sc Sc O Y O O O O Y O Sc Sc O Y O O O O Y O Sc Sc O Y O O O O Y O Sc Sc O Y O O O O Y O Sc Sc O Y O O O O Y O Sc Sc O Y O O O O Y O Sc Sc O Y O O O O Y O Sc Sc O Y O O", "substrate_atoms": 50, "positions_from_the_learned_potential_A": [[6.47, 3.04, 6.61], [2.65, 7.33, 6.6], [3.85, 9.7, 8.44], [0.04, 0.66, 8.44], [5.61, 6.09, 7.92], [1.79, 4.27, 7.92], [1.47, 7.5, 8.29], [5.3, 2.86, 8.3], [2.61, 6.86, 9.93], [6.44, 3.51, 9.93], [6.4, 8.59, 10.26], [2.59, 1.79, 10.26], [3.8, 4.44, 11.95], [7.62, 5.93, 11.95], [5.51, 1.08, 11.95], [1.69, 9.28, 11.95], [1.4, 2.13, 11.95], [5.22, 8.23, 11.95], [2.57, 1.68, 13.62], [6.39, 8.69, 13.62], [6.39, 3.5, 14.01], [2.57, 6.86, 14.01], [3.8, 9.63, 15.68], [7.62, 0.74, 15.68], [5.51, 6.27, 15.68], [1.69, 4.1, 15.68], [1.4, 7.32, 15.68], [5.22, 3.05, 15.68], [2.57, 6.86, 17.35], [6.39, 3.5, 17.35], [6.39, 8.69, 17.75], [2.57, 1.68, 17.75], [3.8, 4.52, 19.39], [0.0, 6.02, 19.57], [5.51, 1.05, 19.36], [1.77, 9.28, 19.46], [1.48, 2.17, 19.47], [5.1, 8.19, 19.31], [2.75, 1.77, 21.1], [6.11, 8.59, 21.08], [6.42, 3.53, 21.34], [2.48, 7.07, 21.93], [4.0, 9.94, 23.67], [0.19, 0.51, 22.59], [5.37, 6.16, 23.32], [2.59, 4.02, 23.56], [0.83, 6.71, 23.12], [5.69, 2.8, 23.12], [0.53, 8.25, 24.54], [7.21, 3.14, 24.52], [2.0, 1.84, 45.24], [6.11, 1.84, 45.23], [4.06, 1.21, 44.63], [0.24, 9.53, 44.82], [6.08, 8.82, 44.35], [2.04, 8.82, 44.35], [4.06, 3.35, 44.29], [0.24, 1.16, 44.08], [2.65, 0.14, 43.19], [5.46, 0.14, 43.19], [1.67, 2.81, 42.57], [6.45, 2.81, 42.57], [4.06, 9.08, 41.92], [0.24, 0.47, 41.83], [5.98, 1.14, 41.47], [2.13, 1.14, 41.46], [4.06, 1.82, 41.19], [0.24, 3.64, 41.02], [2.65, 9.88, 40.33], [5.46, 9.88, 40.33], [1.65, 2.1, 39.66], [6.46, 2.1, 39.65], [4.07, 1.06, 38.98], [0.24, 9.61, 38.87], [5.97, 8.94, 38.54], [2.15, 8.94, 38.54], [4.06, 3.09, 38.21], [0.23, 1.28, 38.1], [2.65, 0.23, 37.42], [5.48, 0.23, 37.42], [1.66, 2.82, 36.72], [6.48, 2.82, 36.72], [4.05, 9.05, 36.05], [0.24, 0.5, 35.94], [5.97, 1.17, 35.6], [2.15, 1.17, 35.6], [4.06, 1.84, 35.27], [0.25, 3.65, 35.16], [2.64, 9.88, 34.49], [5.47, 9.88, 34.49], [1.65, 2.1, 33.78], [6.46, 2.1, 33.78], [4.07, 1.06, 33.11], [0.24, 9.61, 33.0], [5.97, 8.94, 32.67], [2.15, 8.94, 32.67], [4.06, 3.09, 32.33], [0.23, 1.28, 32.22], [2.65, 0.23, 31.55], [5.48, 0.23, 31.55], [1.62, 2.81, 30.89], [6.43, 2.82, 30.87], [4.04, 9.07, 30.18], [0.23, 0.51, 30.04], [5.95, 1.17, 29.73], [2.15, 1.19, 29.73], [4.05, 1.85, 29.38], [0.19, 3.63, 29.31], [2.64, 9.89, 28.6], [5.45, 9.88, 28.61], [1.61, 2.16, 28.01], [6.42, 2.17, 27.96], [4.08, 1.13, 27.17], [0.23, 9.54, 27.12], [5.9, 9.01, 26.83], [2.2, 9.07, 26.77], [4.05, 3.13, 26.34], [0.18, 1.2, 26.51], [2.34, 0.5, 25.86], [5.74, 0.38, 25.87], [2.0, 7.03, 45.24], [6.11, 7.02, 45.23], [4.06, 6.39, 44.63], [0.24, 4.34, 44.82], [6.08, 3.63, 44.35], [2.04, 3.64, 44.35], [4.06, 8.54, 44.29], [0.24, 6.34, 44.08], [2.65, 5.32, 43.19], [5.46, 5.32, 43.19], [1.67, 8.0, 42.57], [6.45, 8.0, 42.57], [4.06, 3.9, 41.92], [0.24, 5.66, 41.83], [5.98, 6.32, 41.47], [2.13, 6.32, 41.46], [4.06, 7.01, 41.19], [0.24, 8.82, 41.02], [2.65, 4.7, 40.33], [5.46, 4.7, 40.33], [1.65, 7.29, 39.66], [6.46, 7.29, 39.65], [4.07, 6.24, 38.98], [0.24, 4.43, 38.87], [5.97, 3.76, 38.54], [2.15, 3.76, 38.54], [4.06, 8.27, 38.21], [0.23, 6.46, 38.1], [2.65, 5.42, 37.42], [5.48, 5.41, 37.42], [1.66, 8.01, 36.72], [6.48, 8.0, 36.72], [4.05, 3.87, 36.05], [0.24, 5.68, 35.94], [5.97, 6.35, 35.6], [2.15, 6.35, 35.6], [4.06, 7.02, 35.27], [0.25, 8.83, 35.16], [2.64, 4.7, 34.49], [5.47, 4.69, 34.49], [1.65, 7.29, 33.78], [6.46, 7.29, 33.78], [4.07, 6.24, 33.11], [0.24, 4.43, 33.0], [5.97, 3.76, 32.67], [2.15, 3.76, 32.67], [4.06, 8.27, 32.33], [0.23, 6.46, 32.22], [2.65, 5.42, 31.55], [5.48, 5.41, 31.55], [1.67, 8.01, 30.87], [6.48, 8.01, 30.88], [4.1, 3.88, 30.2], [0.25, 5.7, 30.04], [5.97, 6.38, 29.72], [2.17, 6.37, 29.75], [4.07, 7.06, 29.38], [0.26, 8.82, 29.29], [2.68, 4.7, 28.69], [5.51, 4.7, 28.64], [1.69, 7.36, 27.95], [6.52, 7.37, 27.99], [4.03, 6.38, 27.17], [0.27, 4.25, 27.1], [5.88, 3.88, 26.78], [2.28, 3.84, 26.98], [4.05, 8.37, 26.29], [0.3, 6.32, 26.52], [2.41, 5.54, 25.95], [5.76, 5.7, 25.96]], "relaxed_positions_A": [[6.47, 3.04, 6.61], [2.65, 7.33, 6.6], [3.85, 9.7, 8.44], [0.04, 0.66, 8.44], [5.61, 6.09, 7.92], [1.79, 4.27, 7.92], [1.47, 7.5, 8.29], [5.3, 2.86, 8.3], [2.61, 6.86, 9.93], [6.44, 3.51, 9.93], [6.4, 8.59, 10.26], [2.59, 1.79, 10.26], [3.8, 4.44, 11.95], [7.62, 5.93, 11.95], [5.51, 1.08, 11.95], [1.69, 9.28, 11.95], [1.4, 2.13, 11.95], [5.22, 8.23, 11.95], [2.57, 1.68, 13.62], [6.39, 8.69, 13.62], [6.39, 3.5, 14.01], [2.57, 6.86, 14.01], [3.8, 9.63, 15.68], [7.62, 0.74, 15.68], [5.51, 6.27, 15.68], [1.69, 4.1, 15.68], [1.4, 7.32, 15.68], [5.22, 3.05, 15.68], [2.57, 6.86, 17.35], [6.39, 3.5, 17.35], [6.39, 8.69, 17.75], [2.57, 1.68, 17.75], [3.81, 4.53, 19.4], [0.01, 6.03, 19.57], [5.51, 1.07, 19.37], [1.76, 9.29, 19.45], [1.48, 2.17, 19.47], [5.1, 8.21, 19.32], [2.77, 1.79, 21.08], [6.15, 8.64, 21.07], [6.46, 3.54, 21.32], [2.6, 7.06, 21.84], [4.0, 9.9, 23.69], [0.24, 0.51, 22.62], [5.47, 6.17, 23.31], [2.65, 4.02, 23.58], [0.94, 6.67, 23.0], [5.71, 2.77, 23.07], [0.59, 8.18, 24.42], [7.2, 3.15, 24.5], [1.98, 1.85, 45.24], [6.09, 1.84, 45.24], [4.03, 1.21, 44.63], [0.21, 9.53, 44.83], [6.06, 8.82, 44.36], [2.01, 8.82, 44.36], [4.03, 3.36, 44.3], [0.21, 1.16, 44.09], [2.63, 0.14, 43.2], [5.43, 0.14, 43.2], [1.64, 2.82, 42.57], [6.42, 2.82, 42.57], [4.03, 9.09, 41.93], [0.21, 0.47, 41.84], [5.96, 1.14, 41.48], [2.11, 1.14, 41.47], [4.03, 1.83, 41.19], [0.21, 3.64, 41.02], [2.63, 9.88, 40.33], [5.44, 9.88, 40.33], [1.62, 2.11, 39.66], [6.43, 2.11, 39.66], [4.04, 1.06, 38.99], [0.22, 9.62, 38.88], [5.94, 8.95, 38.55], [2.12, 8.95, 38.55], [4.03, 3.09, 38.21], [0.21, 1.28, 38.1], [2.63, 0.23, 37.43], [5.45, 0.23, 37.43], [1.64, 2.83, 36.73], [6.45, 2.82, 36.73], [4.03, 9.06, 36.05], [0.21, 0.5, 35.94], [5.94, 1.17, 35.61], [2.12, 1.17, 35.61], [4.04, 1.84, 35.28], [0.22, 3.65, 35.17], [2.61, 9.88, 34.5], [5.44, 9.88, 34.49], [1.62, 2.11, 33.79], [6.43, 2.11, 33.79], [4.04, 1.06, 33.12], [0.22, 9.62, 33.01], [5.94, 8.95, 32.67], [2.12, 8.95, 32.67], [4.03, 3.09, 32.34], [0.21, 1.28, 32.23], [2.63, 0.23, 31.55], [5.45, 0.23, 31.56], [1.6, 2.82, 30.88], [6.4, 2.82, 30.86], [4.02, 9.07, 30.2], [0.2, 0.51, 30.03], [5.92, 1.17, 29.73], [2.12, 1.19, 29.74], [4.02, 1.85, 29.38], [0.16, 3.63, 29.3], [2.61, 9.89, 28.6], [5.42, 9.88, 28.61], [1.58, 2.15, 28.0], [6.39, 2.16, 27.95], [4.06, 1.13, 27.17], [0.21, 9.48, 27.07], [5.86, 9.01, 26.86], [2.19, 9.06, 26.77], [4.02, 3.13, 26.34], [0.16, 1.18, 26.51], [2.31, 0.48, 25.85], [5.71, 0.37, 25.86], [1.98, 7.03, 45.24], [6.09, 7.03, 45.24], [4.03, 6.4, 44.63], [0.21, 4.34, 44.83], [6.06, 3.64, 44.36], [2.01, 3.64, 44.36], [4.03, 8.54, 44.3], [0.21, 6.34, 44.09], [2.63, 5.33, 43.2], [5.43, 5.32, 43.2], [1.64, 8.0, 42.57], [6.42, 8.0, 42.57], [4.03, 3.9, 41.93], [0.21, 5.66, 41.84], [5.96, 6.33, 41.48], [2.11, 6.33, 41.47], [4.03, 7.01, 41.19], [0.21, 8.82, 41.02], [2.63, 4.7, 40.33], [5.44, 4.7, 40.33], [1.62, 7.29, 39.66], [6.43, 7.29, 39.66], [4.04, 6.25, 38.99], [0.22, 4.43, 38.88], [5.94, 3.76, 38.55], [2.12, 3.76, 38.55], [4.03, 8.28, 38.21], [0.21, 6.47, 38.1], [2.63, 5.42, 37.43], [5.45, 5.42, 37.43], [1.64, 8.01, 36.73], [6.45, 8.01, 36.73], [4.03, 3.87, 36.05], [0.21, 5.68, 35.94], [5.94, 6.35, 35.61], [2.12, 6.35, 35.61], [4.04, 7.02, 35.28], [0.22, 8.84, 35.17], [2.61, 4.7, 34.5], [5.44, 4.7, 34.49], [1.62, 7.29, 33.79], [6.43, 7.29, 33.79], [4.04, 6.25, 33.12], [0.22, 4.43, 33.01], [5.94, 3.76, 32.67], [2.12, 3.76, 32.67], [4.03, 8.28, 32.34], [0.21, 6.47, 32.23], [2.63, 5.42, 31.55], [5.45, 5.42, 31.56], [1.65, 8.02, 30.86], [6.46, 8.01, 30.87], [4.08, 3.87, 30.21], [0.23, 5.7, 30.04], [5.95, 6.38, 29.72], [2.15, 6.37, 29.76], [4.05, 7.05, 29.38], [0.24, 8.81, 29.28], [2.65, 4.7, 28.69], [5.48, 4.7, 28.64], [1.68, 7.36, 27.95], [6.5, 7.37, 27.99], [4.0, 6.36, 27.17], [0.24, 4.25, 27.1], [5.86, 3.88, 26.77], [2.25, 3.83, 26.98], [4.03, 8.34, 26.28], [0.28, 6.32, 26.52], [2.36, 5.53, 25.94], [5.74, 5.7, 25.96]], "largest_force_eV_per_A": 0.059}, "notes_on_the_results": {"warnings": ["In the slab of YScO₃, the elements' potentials have shifted from the bulk's by amounts that differ by 0.41 eV, and their mean places its edges.", "The joined cell has rearranged, moving an atom of S in Rb₂S₃ by 2.4 Å, and another search could end elsewhere."]}, "run_times": ["structure search with the learned potential PET-MAD and D3 (190 atoms): 642 s on 16 vCPUs (AMD EPYC).", "r²SCAN+rVV10 potentials and edges of a bulk crystal in our DFT code, 2 runs (10 to 20 atoms): 9 to 13 s each on 16 vCPUs (AMD EPYC).", "HSE06 band edges of a bulk crystal in our DFT code (10 atoms): 13 s on 16 vCPUs (AMD EPYC).", "HSE06 band edges of a bulk crystal in our DFT code (20 atoms): 14 s on 60 vCPUs (AMD EPYC).", "r²SCAN+rVV10 relaxation of a slab in our DFT code, 3 runs (50 to 190 atoms): 38 to 431 s each on 16 vCPUs (AMD EPYC, Intel Xeon).", "r²SCAN+rVV10 single point of a slab in our DFT code, 3 runs (50 to 190 atoms): 47 to 503 s each on 16 vCPUs (Intel Xeon)."]}